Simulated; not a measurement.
{"formula": "Na3BiCl6", "space_group": "C2", "property": "band gap", "method": {"name": "HSE06, without phonons or spin–orbit coupling, but for the values that name the coupling", "program": "dft", "known_error": "In our tests on 56 compounds of Tl, Pb or Bi, HSE06 without spin–orbit coupling missed the measured gap by 0.5 eV on average, and was usually too wide."}, "notes": ["HSE06's band edges were sought on its k-mesh, at points where the ground state's bands lie at or near their edges, and where its own levels pointed to a narrower gap. So a place that symmetry doesn't fix is usually taken from those bands, and is only rough.", "The change that spin–orbit coupling makes to the gap is from HSE06 made self-consistent with it.", "In our tests on 16 gaps under 4 eV, HSE06 with the coupling was 0.2 eV narrower than measured on average, and it can be 1 eV narrower in an ionic crystal.", "Coordinates of k are in the reciprocal axes of the conventional cell."], "structure": {"cell": {"a": 6.966, "b": 11.982, "c": 6.775, "beta": 110.5}, "sites": [["Na", "2a", 0, 0, 0], ["Na", "2a", 0, 0.3293, 0], ["Na", "2b", 0, 0.8342, 0.5], ["Bi", "2a", 0, 0.6597, 0], ["Cl", "4c", 0.2336, 0.823, 0.2398], ["Cl", "4c", 0.2418, 0.6675, 0.7604], ["Cl", "4c", 0.2502, 0.4942, 0.2363]], "relaxed_in": "r²SCAN+rVV10", "starting_structure": "a guess, made by putting other elements into another crystal's structure, and relaxing or resizing it with learned potentials"}, "values": {"band_gap_eV": 4.97, "gap_type": "indirect, but nearly direct", "valence_top_at": "near k = (0.22, 0.07, 0.28)", "conduction_bottom_at": "zone-boundary point k = (0, 0, 0.5)", "least_direct_gap_eV": 4.99, "least_direct_gap_at": "zone-boundary point k = (0, 0, 0.5)", "band_gap_with_spin_orbit_eV": 3.91, "gap_type_with_spin_orbit": "indirect", "least_direct_gap_with_spin_orbit_eV": 3.95}, "ground_state": {"method": "r²SCAN+rVV10", "program": "dft", "energy_above_hull_meV_per_atom": 8, "band_gap_eV": 4.41, "band_gap_with_spin_orbit_eV": 3.37, "magnetic_order": "none"}, "notes_on_the_results": {"notes": ["At their nearest, the two edges' k-points lie 0.25 Å⁻¹ apart."]}, "run_times": {"this_property": ["HSE06 single point with band energies, 2 runs (10 atoms): 22 s (20 k-points, bands at 4 k-points) and 27 s (3×3×3 k-mesh, bands at 7 k-points) on 16 vCPUs (Intel Xeon).", "HSE06+SOC single point with band energies (10 atoms, 20 k-points, bands at 4 k-points): 2.5 min on 16 vCPUs (Intel Xeon).", "Together these used 54 vCPU-minutes."]}}